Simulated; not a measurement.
{"property": "binding of a point defect to a dislocation", "host": "Ta", "host_structure": "bcc", "dislocation": "1/2⟨111⟩ edge dislocation", "burgers_vector": "1/2⟨111⟩, 2.84 Å long", "line": "⟨112⟩", "glide_plane": "{110}", "defect": "W in place of Ta", "series": ["Substitutes for Ta, and its vacancy, at the 1/2⟨111⟩ edge dislocation in Ta, by defect", "W in place of Ta at the dislocations of Ta, by dislocation", "Substitutional W at the 1/2⟨111⟩ edge dislocation in bcc elements, by host"], "definition": "The defect's energy in the perfect crystal less that at its best place found at the core, each over the same cell without it, so that a positive value means attraction. The defect is defined by the atoms added and removed, and may take any shape.", "cell": "A periodic cell of 414 atoms, 8.0 Å long along the line, has two straight dislocations of opposite sign. Each lies 20 Å from the nearest other, and the cell was strained to cancel its mean normal stresses across the line, which leaves shear stresses of up to 0.3 GPa. One dislocation takes the defect.", "method": "Plane-wave PAW DFT in our DFT code, at 0 K, with no vibrations or spin–orbit coupling. Every run has a cutoff of 330 eV (the middle of its fade, and below the program's default for many elements), with our DFT code's larger frozen core for Ta, and Gaussian smearing of 0.25 eV. PBEsol relaxed the structures, at its own lattice. The values in r²SCAN and RPBE are single points on those, scaled to each one's own volume. Each supercell's energy follows our DFT code's search for lower electronic states, magnetic ones included. The reference is a perfect supercell of 216 atoms with the same length along the line. Forces are under 0.02 eV/Å, with the atoms over 11 Å across the line from the defect held, on a 1×1×2 k-mesh that is shifted by a quarter step. Half-shifted meshes of 2×2×8 and 3×3×8 in the two cells, run from the same moments with no new search, change PBEsol's binding by +0.00 eV, which is added to each method's value. They also decide between places within 0.08 eV.", "search": "At the core the learned potential PET-MAD made 47 relaxations, from unlike sites and from random leaps. DFT relaxed 6 structures: the lowest of those and some sites picked for their strain or bonding. The perfect crystal was searched likewise, with 1 in DFT.", "known_errors": "This kind of calculation narrowly missed its check against measurements. r²SCAN gave 9 of 13 bindings within a factor of 1.5 (median error 18%), while H in Al, N in Fe, O in Ta and Ag in Al were 36 to 70% too weak. Differences between like cases had 13 of 16 signs right, but a median error of 53%, where 50% was allowed. That covers only the hosts Al, Fe, Ni, Cu, Ag, Ta and W. In a test with embedded-atom potentials, this cell bound a vacancy 8% more strongly in W and 2% more strongly in Fe than a cell over twice as wide. In 5 DFT repeats, a line at least half as long again changed the binding by 0.015 eV (3%) on average. In 11 random cases, a search twice as wide and from another seed changed none by over 0.03 eV (3%). On nine bindings in Al, Cu, Mo and W, eight of them in smaller cells, r²SCAN in VASP differed by 0.012 eV (2%) on average, and by at most 0.035 eV (9%). On 27 in Al, Nb and Ta it differed by 0.029 eV (4%) on average, and most for Fe, whose moments differed too: by 0.12 eV (14%) in Ta, and by 0.23 eV in Nb, where our DFT code found no binding. In 58 tests of r²SCAN, PBEsol and RPBE on small cells, these settings gave forces within 0.5% of those at 600 eV with the default cores.", "binding_energy_eV": {"PBEsol": 0.06, "r²SCAN": 0.07, "RPBE": 0.08}, "agreement": "All find attraction. They span 0.02 eV, or 29% of their mean size.", "by_place": {"about": "PBEsol's binding at each unlike place that it relaxed, on the relaxations' mesh, plus the finer meshes' change of the best place's binding. So the other rows can be 0.1 eV off.", "columns": ["x from the core's middle (Å)", "y", "the clean site's volume (% over the crystal's)", "nearest atoms", "binding (eV)"], "rows": [[0.0, -3.1, -3.8, "12 Ta at 2.66–3.25 Å", 0.06], [-14.5, 0.0, -0.3, "14 Ta at 2.78–3.30 Å", 0.01, "between the dislocations"], [-2.6, -0.6, -3.0, "10 Ta at 2.56–3.18 Å", 0.01], [3.4, -0.6, -2.3, "10 Ta at 2.57–3.21 Å", 0.01], [-1.7, -0.7, -3.3, "10 Ta at 2.55–3.17 Å", -0.01], [0.6, 1.8, 11.5, "13 Ta at 2.73–3.41 Å", -0.5]]}, "structures_in_PBEsol": {"about": "Of the main states. Atoms are given in Å from the guest, with z along the line, and at the core y normal to {110}. The crystal's nearest neighbours are 2.84 Å apart. A Löwdin charge depends on its basis, and suits only a comparison of the two places.", "clean_core": {"atoms_unlike_the_crystal's_by_common_neighbour_analysis_in_8.04_ang_of_line": {"other": 13}}, "at_the_core": {"ang_from_the_core's_middle": 3.1, "side": "the extra half-plane's (compressed)", "clean_site's_Voronoi_volume_percent_over_the_crystal's": -3.8, "nearest_atoms": "12 Ta at 2.66–3.25 Å", "ang_off_its_site": 0.0, "host_atoms_that_moved_over_0.3_bonds": 0, "Lowdin_charge_e": 0.12, "moment_added_to_the_cell_muB": 0.0, "atoms": ["W 0.00 0.00 0.00", "Ta -2.66 0.09 -0.03", "Ta 2.66 0.09 0.03", "Ta 0.91 -2.28 -1.31", "Ta -0.91 -2.28 1.32", "Ta -0.84 2.37 1.23", "Ta 0.85 2.37 -1.23", "Ta 0.89 0.01 2.67", "Ta -0.88 0.01 -2.67", "Ta 1.80 0.04 -2.66", "Ta -1.80 0.04 2.66", "Ta -1.84 -2.30 -1.36", "Ta 1.84 -2.31 1.36", "Ta -1.71 2.43 -1.50", "Ta 1.73 2.43 1.50"]}, "in_the_perfect_crystal": {"nearest_atoms": "14 Ta at 2.80–3.30 Å", "ang_off_its_site": 0.0, "host_atoms_that_moved_over_0.3_bonds": 0, "Lowdin_charge_e": 0.12, "moment_added_to_the_cell_muB": 0.0, "atoms": ["W 0.00 0.00 0.00", "Ta -2.80 0.00 0.00", "Ta 0.93 -2.28 -1.32", "Ta -0.93 2.28 1.32", "Ta 0.93 2.28 -1.32", "Ta -0.93 -2.28 1.32", "Ta 2.80 0.00 0.00", "Ta -0.93 0.00 -2.64", "Ta 0.93 0.00 2.64", "Ta -1.90 -2.33 -1.35", "Ta 1.90 2.33 1.35", "Ta -1.90 2.33 -1.35", "Ta 1.90 -2.33 1.35", "Ta -1.90 0.00 2.70", "Ta 1.90 0.00 -2.70"]}}, "run_times": ["PBEsol relaxation of the host alone in the dipole's cell, with a search for lower electronic states, in our DFT code (414 atoms): 88 s on one H200.", "a search of a defect's sites and shapes, with the learned potential PET-MAD, 2 runs (216 to 414 atoms): 59 to 102 s each on 16 vCPUs (Intel Xeon).", "PBEsol relaxation of the defect in the dipole's cell, with a search for lower electronic states, in our DFT code, 6 runs (414 atoms): 78 to 90 s each on one H100.", "PBEsol single point of the host alone in the dipole's cell, on a finer mesh, in our DFT code (414 atoms): 34 s on one H100.", "PBEsol single point of the defect in the dipole's cell, on a finer mesh, in our DFT code, 3 runs (414 atoms): 30 to 31 s each on one H100.", "r²SCAN single point of the defect in the dipole's cell, with a search for lower electronic states, in our DFT code (414 atoms): 121 s on one H100.", "r²SCAN single point of the host alone in the dipole's cell, with a search for lower electronic states, in our DFT code (414 atoms): 118 s on one H100.", "RPBE single point of the defect in the dipole's cell, with a search for lower electronic states, in our DFT code (414 atoms): 66 s on one H100.", "RPBE single point of the host alone in the dipole's cell, with a search for lower electronic states, in our DFT code (414 atoms): 64 s on one H200.", "PBEsol relaxation of the host alone in the perfect supercell, with a search for lower electronic states, in our DFT code (216 atoms): 687 s on 16 vCPUs (AMD EPYC).", "PBEsol relaxation of the defect in the perfect supercell, with a search for lower electronic states, in our DFT code (216 atoms): 1,243 s on 16 vCPUs (AMD EPYC).", "PBEsol single point of the host alone in the perfect supercell, on a finer mesh, in our DFT code (216 atoms): 20 s on one H200.", "PBEsol single point of the defect in the perfect supercell, on a finer mesh, in our DFT code (216 atoms): 19 s on one H100.", "r²SCAN single point of the defect in the perfect supercell, with a search for lower electronic states, in our DFT code (216 atoms): 1,554 s on 16 vCPUs (AMD EPYC).", "r²SCAN single point of the host alone in the perfect supercell, with a search for lower electronic states, in our DFT code (216 atoms): 1,145 s on 16 vCPUs (AMD EPYC).", "RPBE single point of the defect in the perfect supercell, with a search for lower electronic states, in our DFT code (216 atoms): 1,141 s on 16 vCPUs (AMD EPYC).", "RPBE single point of the host alone in the perfect supercell, with a search for lower electronic states, in our DFT code (216 atoms): 814 s on 16 vCPUs (AMD EPYC)."]}